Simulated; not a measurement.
{"formula": "Ra3CdTa2O9", "space_group": "P-3m1", "property": "Bader charges", "method": {"name": "r²SCAN, with Bader's analysis of the density", "program": "our DFT code", "known_error": "In our tests on over 100 crystals, our DFT code's and VASP's mean charges of an element differed by 0.01 e in the median, and by about 0.3 e at most, in perchlorates, where our DFT code's match a calculation with all the electrons."}, "notes": ["Sites are numbered by element in the order of the structure's list, and are given only where an element's atoms differ by 0.05 e or more.", "A Bader charge is not an oxidation state: in a salt it's usually smaller, and in an alloy it also counts how the atoms share the space.", "Our own script averages the atoms' charges, and gives any maximum of the density on a bond between two like atoms of a non-metal or metalloid to those atoms.", "The values leave out spin–orbit coupling.", "The remaining notes are on the crystal's structure and ground state.", "Nearly all the compounds of Ra from which the hull is built are copies of like elements' compounds, so a missing competing phase is likelier than usual.", "In a wide-gap oxide of Ti, V, Nb, Ta, Mo or W, the gap in r²SCAN is typically 0 to 15% below the measured edge of absorption, by our tests.", "With spin–orbit coupling a gap in r²SCAN is usually too narrow, so it needn't be nearer the real one than the gap without."], "values": {"mean_charges_e": {"Ra": 1.63, "Cd": 1.34, "Ta": 2.95, "O": -1.35}, "charges_of_unlike_sites_e": {"O1": -1.4, "O2": -1.32}, "mean_basin_volumes_Å3": {"Ra": 24.8, "Cd": 13.5, "Ta": 9.1, "O": 13.3}}, "structure": {"cell": {"a": 5.954, "c": 7.346}, "sites": [["Ra", "1a", 0, 0, 0], ["Ra", "2d", "1/3", "2/3", 0.3369], ["Cd", "1b", 0, 0, 0.5], ["Ta", "2d", "1/3", "2/3", 0.8323], ["O", "3e", 0.5, 0, 0], ["O", "6i", 0.1781, 0.8219, 0.6873]], "relaxed_in": "r²SCAN", "starting_structure": "a guess, made by putting other elements into another crystal's structure, with its cell estimated from like compounds, by learned potentials and a fit to DFT's volumes"}, "ground_state": {"method": "r²SCAN", "program": "our DFT code", "energy_above_hull_meV_per_atom": 0, "magnetic_order": "none"}, "run_times": {"this_property": ["Our DFT code, r²SCAN single point with Bader charges (15 atoms, 240 k-points): 42 s on 4 vCPUs (Intel Xeon)."]}}